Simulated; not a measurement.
{"material": "amorphous Si₇₅Ta₁₆Ti₉ oxynitride with 39% N", "family": "silicate, aluminate and oxynitride glasses", "design": {"Al": 0, "Mg": 0, "Sr": 0, "La": 0, "Y": 0, "Sc": 0, "Ta": 16, "Ti": 9, "nitrogen": 39}, "nominal_atomic_percent": {"Si": 27.37, "Ta": 5.84, "Ti": 3.28, "O": 38.74, "N": 24.77}, "method": "One small cell of this glass, which a learned potential quenched from the melt. r²SCAN in the DFT code relaxed the atoms without spin, in a cell whose volume the potential had set, and HSE06 was run on the result. A gap lies between a cell's highest filled and lowest empty levels at Γ, so tail and defect states count. The formation energy is from the elements' crystals and O₂ and N₂ molecules, with no correction. The quench is many orders of magnitude faster than any real melt's, and the glass has no hydrogen or pores, so a deposited film may be denser or lighter. This composition may crystallise, unmix or lose nitrogen when it is really melted.", "check_against_measurements": "None of these values has been checked against measurements.", "atoms_in_the_cell": {"N": 19, "O": 30, "Si": 21, "Ta": 5, "Ti": 2}, "shows_crystalline_order": false, "formation_energy_ev_per_atom": -2.1, "r2scan_gap_ev": 2.598, "hse06_gap_ev": 3.655, "relaxation": {"converged": true, "steps": 7, "energy_change_ev": -0.243, "largest_force_left_ev_per_angstrom": 0.036}, "structure_from_the_learned_potential": {"cubic_cell_side_angstrom": 10.115, "positions_angstrom": {"N": [[0.224, 6.913, 9.498], [2.19, 2.754, 4.759], [1.25, 8.949, 0.961], [3.031, 3.03, 7.846], [5.026, 6.0, 1.163], [2.22, 0.94, 6.946], [3.257, 3.951, 2.176], [9.665, 9.503, 6.217], [7.91, 5.477, 3.45], [2.386, 8.165, 6.277], [3.091, 8.141, 3.238], [5.665, 0.65, 7.258], [7.112, 8.738, 5.752], [6.259, 5.351, 6.196], [3.65, 5.648, 7.209], [4.705, 3.007, 5.902], [2.644, 5.124, 9.84], [7.862, 6.286, 0.489], [0.009, 4.517, 0.656]], "O": [[5.814, 2.136, 9.545], [6.496, 8.684, 2.055], [8.241, 7.972, 8.215], [4.895, 8.116, 7.302], [0.961, 9.346, 8.315], [5.6, 7.114, 3.98], [9.753, 1.722, 4.903], [0.371, 2.307, 2.264], [2.491, 0.634, 2.513], [3.785, 5.272, 4.657], [1.31, 1.868, 9.603], [0.728, 5.245, 3.266], [6.711, 3.869, 1.15], [6.211, 9.692, 9.716], [9.698, 9.996, 3.144], [8.383, 5.378, 8.102], [2.766, 7.673, 8.906], [8.649, 9.429, 0.766], [1.055, 4.803, 8.077], [8.463, 2.274, 10.032], [7.076, 3.111, 7.28], [9.592, 7.538, 2.401], [6.034, 4.99, 8.974], [8.831, 6.896, 5.824], [7.076, 1.436, 5.209], [6.883, 1.157, 1.607], [4.021, 8.924, 1.096], [3.701, 0.684, 9.243], [4.493, 9.509, 5.113], [1.75, 9.902, 4.799]], "Si": [[0.914, 5.36, 9.621], [1.314, 8.263, 9.442], [7.063, 9.76, 0.989], [6.969, 2.393, 0.532], [2.657, 9.243, 1.921], [3.421, 7.39, 7.421], [3.061, 2.337, 6.23], [8.655, 6.672, 9.119], [5.577, 9.277, 6.348], [6.134, 2.093, 6.384], [8.536, 8.299, 6.633], [5.31, 0.707, 8.938], [9.837, 9.023, 1.814], [1.276, 9.578, 6.664], [6.476, 5.323, 0.414], [6.974, 4.693, 7.652], [3.677, 4.975, 0.995], [2.494, 1.542, 8.536], [3.021, 8.822, 4.809], [4.624, 4.805, 5.998], [2.698, 4.626, 8.172]], "Ta": [[7.186, 6.505, 4.878], [4.915, 7.667, 2.305], [9.201, 5.743, 2.12], [1.14, 1.383, 3.726], [2.363, 4.431, 3.723]], "Ti": [[0.03, 2.649, 0.517], [8.585, 0.361, 4.901]]}}, "structure_relaxed_by_dft": {"cubic_cell_side_angstrom": 10.115, "positions_angstrom": {"N": [[0.207, 6.884, 9.532], [2.215, 2.733, 4.761], [1.233, 8.906, 0.944], [3.003, 3.025, 7.855], [5.008, 6.006, 1.13], [2.228, 0.921, 6.959], [3.287, 3.955, 2.19], [9.674, 9.466, 6.167], [7.95, 5.459, 3.423], [2.394, 8.141, 6.277], [3.141, 8.147, 3.215], [5.663, 0.652, 7.256], [7.095, 8.7, 5.724], [6.265, 5.357, 6.18], [3.681, 5.643, 7.229], [4.72, 3.008, 5.939], [2.624, 5.093, 9.843], [7.85, 6.291, 0.479], [10.087, 4.497, 0.635]], "O": [[5.834, 2.151, 9.544], [6.488, 8.714, 2.074], [8.264, 7.981, 8.203], [4.893, 8.122, 7.324], [0.932, 9.32, 8.304], [5.594, 7.077, 3.956], [9.801, 1.668, 4.943], [0.483, 2.507, 2.369], [2.45, 0.597, 2.465], [3.714, 5.254, 4.693], [1.293, 1.853, 9.629], [0.793, 5.336, 3.173], [6.666, 3.885, 1.165], [6.193, 9.717, 9.728], [9.751, 10.074, 3.079], [8.39, 5.383, 8.095], [2.745, 7.635, 8.91], [8.62, 9.461, 0.77], [1.065, 4.837, 8.042], [8.469, 2.274, 0.041], [7.103, 3.111, 7.28], [9.497, 7.616, 2.456], [6.042, 4.964, 8.957], [8.802, 6.86, 5.829], [7.107, 1.443, 5.22], [6.831, 1.166, 1.639], [3.99, 8.857, 1.045], [3.702, 0.72, 9.256], [4.496, 9.48, 5.12], [1.791, 9.908, 4.801]], "Si": [[0.894, 5.315, 9.605], [1.295, 8.233, 9.425], [7.037, 9.792, 0.993], [6.948, 2.408, 0.575], [2.651, 9.214, 1.888], [3.429, 7.383, 7.435], [3.057, 2.325, 6.251], [8.644, 6.678, 9.113], [5.581, 9.264, 6.346], [6.16, 2.092, 6.386], [8.516, 8.289, 6.613], [5.305, 0.732, 8.938], [9.822, 9.05, 1.79], [1.298, 9.558, 6.648], [6.46, 5.328, 0.395], [6.997, 4.691, 7.638], [3.653, 4.99, 1.005], [2.466, 1.548, 8.557], [3.033, 8.794, 4.809], [4.624, 4.792, 5.992], [2.702, 4.628, 8.169]], "Ta": [[7.195, 6.498, 4.857], [4.932, 7.666, 2.277], [9.227, 5.799, 2.13], [1.162, 1.373, 3.706], [2.345, 4.402, 3.705]], "Ti": [[0.049, 2.66, 0.578], [8.614, 0.382, 4.903]]}}, "run_times": ["a learned potential's quench at 7 K/ps in LAMMPS, 4 melts to a run, 4 runs (400 to 403 atoms): 3,741 to 3,841 s each on 4 vCPUs (AMD EPYC).", "a learned potential's quench of 6 small cells in LAMMPS (77 atoms): 201 s on 4 vCPUs (AMD EPYC).", "r²SCAN relaxation, 6 runs (77 to 82 atoms): 40 to 64 s each on 16 vCPUs (Intel Xeon).", "r²SCAN single point, 6 runs (77 to 82 atoms): 7 to 13 s each on 16 vCPUs (AMD EPYC, Intel Xeon).", "HSE06 single point, 6 runs (77 to 82 atoms): 18 to 29 s each on 16 vCPUs (Intel Xeon)."]}